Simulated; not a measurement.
{"formula": "RaZrO3", "space_group": "Pm-3m", "property": "band gap", "method": {"name": "HSE06, without phonons or spin–orbit coupling, but for the values that name the coupling", "program": "dft", "known_error": "In our tests on crystals other than halides to which it gave 4 to 6 eV, HSE06 missed 14 measured band gaps by 0.4 eV on average, nearly always too narrow, and 28 edges of absorption by as much, either way."}, "notes": ["The change that spin–orbit coupling makes to the gap is from HSE06 made self-consistent with it.", "The remaining notes are on the crystal's structure and ground state.", "Nearly all the compounds of Ra from which the hull is built are copies of like elements' compounds, so a missing competing phase is likelier than usual."], "structure": {"cell": {"a": 4.245}, "sites": [["Ra", "1a", 0, 0, 0], ["Zr", "1b", 0.5, 0.5, 0.5], ["O", "3c", 0, 0.5, 0.5]], "relaxed_in": "r²SCAN", "starting_structure": "a guess, made by putting other elements into another crystal's structure, with its cell estimated from like compounds, by learned potentials and a fit to DFT's volumes"}, "values": {"band_gap_eV": 4.69, "gap_type": "indirect", "valence_top_at": "R", "conduction_bottom_at": "Γ", "least_direct_gap_eV": 4.84, "least_direct_gap_at": "Γ", "band_gap_with_spin_orbit_eV": 4.65, "gap_type_with_spin_orbit": "indirect, but nearly direct", "least_direct_gap_with_spin_orbit_eV": 4.68}, "ground_state": {"method": "r²SCAN", "program": "dft", "energy_above_hull_meV_per_atom": 0, "band_gap_eV": 3.72, "band_gap_with_spin_orbit_eV": 3.69, "magnetic_order": "none"}, "run_times": {"this_property": ["HSE06 single point with band energies (5 atoms, 54 k-points, bands at 2 k-points): 7 s on 16 vCPUs (AMD EPYC).", "HSE06 single point (5 atoms, 54 k-points): 7 s on 16 vCPUs (AMD EPYC).", "HSE06+SOC single point (5 atoms, 54 k-points): 43 s on 16 vCPUs (AMD EPYC).", "Together these used 15 vCPU-minutes."]}}